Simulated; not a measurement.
{"series": "Pairs of Ga on a site of Al with a defect on a site of Al in wurtzite AlN, at the charge +1", "what_changes": "the partner", "about": "These values are gathered from the members' own records, and the series may have further members that aren't given here. A pair of members is compared in the methods that have both. The methods disagree on it if two put it in opposite orders, each by more than any stated margin, and it's otherwise too close to tell if one is within that margin. Signs are counted likewise. A percentage is null where the mean size is within the margin. Agreement between methods doesn't show that they're right.", "quantities": [{"quantity": "the relaxation volume with the Fermi level tied to the conduction band's edge, in Å³", "methods_and_checks": ["Plane-wave PAW DFT, from supercells' stresses, with each method on its own lattice. Against measurements, and as a share of their mean size, HSE06 missed the volumes of 12 dopants in Si, Ge, GaAs and diamond by 20% on average, the pressure shifts of 16 levels in Si, Ge, GaAs and InP by 19%, and the traceless dipoles of 6 defects in Si and diamond by 26%, with every clear sign right. Most of those levels' shifts are largely the band's own. No other host was checked, and so no oxide or nitride."], "members": [{"member": "Hf on a site of Al", "HSE06": 16.9, "DD-r²SCAN": 16.8, "r²SCAN": 16.6}, {"member": "Si on a site of Al", "HSE06": 5.6, "DD-r²SCAN": 5.5, "r²SCAN": 5.4}], "agreement": {"margin": 0.7, "all methods": {"on_each_member's_sign": {"agree": 2, "disagree": 0}, "on_each_pair's_order": {"agree": 1, "disagree": 0}}, "DD-r²SCAN against HSE06": {"on_each_member's_sign": {"agree": 2, "disagree": 0}, "on_each_pair's_order": {"agree": 1, "disagree": 0}, "mean_difference": -0.1, "mean_absolute_difference_as_percent_of_the_mean_size": 0.9, "mean_absolute_difference_in_changes_between_members_as_percent_of_their_mean_size": 0.0}, "r²SCAN against HSE06": {"on_each_member's_sign": {"agree": 2, "disagree": 0}, "on_each_pair's_order": {"agree": 1, "disagree": 0}, "mean_difference": -0.25, "mean_absolute_difference_as_percent_of_the_mean_size": 2.2, "mean_absolute_difference_in_changes_between_members_as_percent_of_their_mean_size": 0.9}}}]}